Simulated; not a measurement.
{"formula": "Li3Ir2Ga3", "space_group": "R3m", "property": "plasma frequency and Fermi velocity", "method": {"name": "r²SCAN", "program": "The DFT code and BoltzTraP2 26.3.1", "known_error": "In our tests on 28 metals, its plasma frequencies missed the measured ones by 13% in the median and were mostly too high, most of all in the magnets Fe and FeSn, at 1.7 and 2.6 times the measured."}, "notes": ["BoltzTraP2 interpolated the bands from 4336 irreducible k-points. The sums over the Fermi surface are at 300 K, without spin–orbit coupling. The plasma frequency is Drude's, unscreened. All electrons are taken to have one mean free path λ, which isn't calculated. Correlations that make electrons heavier are left out."], "values": {"plasma_frequency_eV": 5.48, "rms_fermi_velocity_1e5_m_per_s": 6.94, "resistivity_times_mean_free_path_1e-16_ohm_m2": 12.8, "lowest_plasma_frequency_eV": 3.74, "highest_plasma_frequency_eV": 6.17, "resistivity_times_mean_free_path_along_best_axis_1e-16_ohm_m2": 10.4, "resistivity_times_mean_free_path_along_worst_axis_1e-16_ohm_m2": 23.3}, "structure": {"cell": {"a": 4.236, "c": 20.843}, "sites": [["Li", "3a", 0, 0, 0], ["Li", "3a", 0, 0, 0.128], ["Li", "3a", 0, 0, 0.4993], ["Ir", "3a", 0, 0, 0.2544], ["Ir", "3a", 0, 0, 0.7455], ["Ga", "3a", 0, 0, 0.3795], ["Ga", "3a", 0, 0, 0.6224], ["Ga", "3a", 0, 0, 0.8697]], "relaxed_in": "r²SCAN", "starting_structure": "a guess, made by putting other elements into another crystal's structure, and relaxing or resizing it with learned potentials"}, "ground_state": {"method": "r²SCAN", "program": "dft", "energy_above_hull_meV_per_atom": 0, "magnetic_order": "none"}, "notes_on_the_results": {"notes": ["The plasma frequency is 6.17 eV in the ab plane and 3.74 along c, with a root mean square of 5.48. On their own k-mesh, these sums have 0.32 states per eV and atom at the Fermi level.", "The resistivity times λ is 10.4 × 10⁻¹⁶ Ω m² in the ab plane and 23.3 along c, with a harmonic mean of 12.8."]}, "run_times": {"this_property": ["r²SCAN single point with band energies (8 atoms, 500 k-points, bands at 98 k-points): 25 s on 4 vCPUs (Intel Xeon).", "r²SCAN single point with band energies, 9 runs (8 atoms, 500 k-points): from 12 s (bands at 213 k-points) to 49 s (bands at 2,168 k-points) on 16 vCPUs (Intel Xeon), summing to 3.5 min.", "BoltzTraP2, band interpolation and Boltzmann transport, 4 runs (8 atoms, 5 bands): from 10 s (98 irreducible k-points) to 19 s (1,513 irreducible k-points) on 4 vCPUs (Intel Xeon), summing to 53 s.", "BoltzTraP2, band interpolation and Boltzmann transport (8 atoms, 5 bands, 4,336 irreducible k-points): 81 s on 32 vCPUs (Intel Xeon).", "Together these used 1.7 vCPU-hours."]}}